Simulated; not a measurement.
{"material": "Fm-3m HfC(100) on I-42d AgInS₂(110)", "family": "metals on semiconductors and insulators", "design": {"substrate": "AgInS2", "film": "HfC", "fit": 1}, "method": "One abrupt interface between two stoichiometric slabs in vacuum, at 0 K, with the film strained to the substrate. Indices are on the axes of each space group's standard setting. Each crystal was relaxed beforehand in r²SCAN+rVV10 in VASP. The learned potential PET-MAD ranked its faces and endings, and with D3 chose the arrangement, and but for magnetic metals and some other magnets set the film's thinning and inner displacements and each slab's far face, which DFT holds as they are. r²SCAN+rVV10 in our DFT code (PAW, 480 eV, dipole correction) relaxed up to 6 Å on each side of the interface, and the same atoms of each slab alone, for up to three pairs of endings. The values are those of the pair with the highest work of separation less the cost of its two cuts, which is the potential's less what the bare slabs gain in DFT. Band edges are those of the unstrained bulk crystals in HSE06, plus any spin–orbit shift from r²SCAN in VASP, lined up by the atoms' potentials in each slab's middle, and followed to the interface along any field there.", "check_against_measurements": {"summary": "The barriers were compared with published measurements on 249 pairs, whatever face was measured and with a pair's two barriers related by its measured gap, and were 0.45 eV off for electrons and 0.53 for holes (root mean square), with the largest misses on wide gaps. Their differences between two substrates under one metal beat predicting none, though for electrons only narrowly without the gaps of over 5 eV, but those between two metals on one substrate didn't: they were 0.44 eV off against 0.38, though 70% of those measured at 0.2 eV or more had the right sign. The works were compared with those of 62 pairs, mostly from liquid drops on ceramics or glass and then raised by 28% (the median by which the solid metals' calculated surface energies exceed their liquids' measured surface tensions), and were 0.76 J/m² too high on average, most of all on nitrides, SiC and diamond, and their differences were worse than predicting none (1.04 against 0.54 J/m²). The dipole is unchecked. Where two metals' barriers were calculated to differ by 0.65 eV or more, the measured difference was typically a third of that, so a ranking of metals is the calculation's, and may not hold in real contacts. The 25 electron barriers that were calculated at 0.6 eV or less, with 1.5 eV or more for holes, were 0.5 eV too low on average. About a fifth of the library was added after this comparison: most of its magnets, ordered alloys and semimetals, every crystal of over 24 atoms, and those with Pr, Nd or a noble gas. Eleven electron barriers with those metals, seven of them Cr's, were then 0.77 eV off, or 0.43 without Cr on BN, which was 2.2 eV too low. Three more were stopped unfinished.", "properties": {"electron barrier": {"bar": "missed, with an error in a change of substrate of 0.63 eV, against a bar of 0.40 and 1.31 for predicting no change", "least_change_taken_as_resolved": "0.65 eV"}, "hole barrier": {"bar": "missed, with an error in a change of substrate of 0.80 eV, against a bar of 0.40 and 1.71 for predicting no change", "least_change_taken_as_resolved": "0.8 eV"}}, "failed": {"a barrier's change between two metals on one substrate": "an error of 0.44 eV, against a bar of 0.40 and 0.38 for predicting no change", "work of separation": "an error in a change of 1.04 J/m², against a bar of 0.45 and 0.54 for predicting no change"}}, "warnings": ["Nothing tests how far the two crystals would react in time, or whether this interface could be grown. Other faces, endings or oxygen contents can give very different values."], "caution": "Some of these results are doubtful; see the notes after them.", "substrate": {"formula": "AgInS2", "space_group": "I-42d", "lattice_lengths_A": [5.877, 5.877, 11.228], "face": "(110)", "cells_in_the_ending": 1, "outer_planes_before_relaxing": "AgInS₂, AgInS₂ at 2.1 Å", "on_the_relaxed_bare_face": "each element's outermost atom lies at a depth of 0.0 Å for S, 1.0 Å for In and 1.0 Å for Ag", "hse06_gap_eV": 1.45, "r2scan_rvv10_gap_without_spin_orbit_coupling_eV": 0.78, "spin_orbit_coupling_included": true, "bare_ionisation_energy_eV": 6.35, "bare_electron_affinity_eV": 4.9}, "film": {"formula": "HfC", "space_group": "Fm-3m", "lattice_lengths_A": [4.632, 4.632, 4.632], "face": "(100)", "cells_in_the_ending": 1, "outer_planes_before_relaxing": "HfC, HfC at 2.3 Å", "on_the_relaxed_bare_face": "each element's outermost atom lies at a depth of 0.0 Å for C and 0.1 Å for Hf", "note": "The lattice lengths are the unstrained crystal's, and the bare levels the strained film's.", "bare_work_function_eV": 4.14}, "fit": "9 cells of HfC(100) on 2 of AgInS₂(110), with [01-3] along [1-11], in 93.3 Å² and 178 atoms; the film is strained by +1.4% and −4.7% in the plane and +0.7% along its normal", "values": {"electron_barrier_eV": 0.43, "hole_barrier_eV": 1.02, "work_of_separation_J_per_m2": 0.9, "shortest_distance_across_A": 2.21, "interface_dipole_eV": -1.2}, "standard_errors": {}, "definitions": {"electron_barrier_eV": "The substrate's conduction edge less the Fermi level.", "hole_barrier_eV": "The Fermi level less the substrate's valence edge.", "work_of_separation_J_per_m2": "The energy to part the interface into two relaxed slabs, with the film still strained.", "shortest_distance_across_A": "The shortest distance between an atom of the substrate and one of the film.", "interface_dipole_eV": "How far joining raises the film's levels against the substrate's, from where a common vacuum level puts them."}, "search": ["the learned potential PET-MAD, with D3's dispersion, relaxed 32 placings, and has a work of separation of 0.98 J/m² for this one", "AgInS₂ ends, before relaxing and in one cell of its face, in AgInS₂, AgInS₂ at 2.1 Å", "HfC ends, before relaxing and in one cell of its face, in HfC, HfC at 2.3 Å"], "other_endings": [], "bonding": "shortest distance across 2.21 Å (C–Ag, the film's atom first); contacts within 1.17 times their covalent radii and 0.7 Å of both atoms' shortest: C–Ag 2.1 per nm² at 2.21–2.30 Å, C–In 2.1 per nm² at 2.33 Å, Hf–S 4.3 per nm² at 2.59–2.81 Å, Hf–Ag 1.1 per nm² at 2.95 Å", "structure": {"cell_A": [[6.985, 0.0, 0.0], [2.905, 13.36, 0.0], [0.0, 0.0, 46.08]], "symbols": "S Ag In S S Ag In S S Ag In S S Ag In S S Ag In S S Ag In S S Ag In S S Ag In S S Ag In S S Ag In S S Ag In S S Ag In S S Ag In S S Ag In S S Ag In S S Ag In S S Ag In S S Ag In S S Ag In S S Ag In S S Ag In S S Ag In S Hf C Hf C Hf C Hf C Hf C Hf C Hf C Hf C Hf C Hf C Hf C Hf C Hf C Hf C Hf C Hf C Hf C Hf C Hf C Hf C Hf C Hf C Hf C Hf C Hf C Hf C Hf C Hf C Hf C Hf C Hf C Hf C Hf C Hf C Hf C Hf C Hf C Hf C Hf C Hf C Hf C Hf C Hf C Hf C Hf C", "substrate_atoms": 88, "positions_from_the_learned_potential_A": [[2.33, 0.76, 6.68], [2.69, 2.94, 7.73], [3.34, 13.14, 7.69], [4.9, 4.12, 7.19], [5.76, 0.76, 9.21], [3.2, 0.15, 8.95], [5.97, 3.22, 9.21], [1.25, 4.23, 9.32], [4.82, 4.1, 11.24], [2.93, 13.32, 11.31], [2.47, 3.36, 11.29], [2.4, 0.87, 11.3], [1.37, 4.21, 13.32], [5.96, 3.34, 13.37], [3.49, 0.0, 13.37], [5.83, 0.8, 13.41], [2.34, 0.8, 15.4], [2.47, 3.34, 15.44], [6.98, 0.0, 15.44], [4.86, 4.21, 15.49], [5.88, 0.87, 17.48], [3.49, 0.0, 17.52], [5.96, 3.34, 17.52], [1.32, 4.14, 17.56], [4.81, 4.14, 19.56], [6.98, 0.0, 19.6], [2.47, 3.34, 19.6], [2.39, 0.87, 19.64], [1.37, 4.21, 21.63], [5.96, 3.34, 21.68], [3.49, 0.0, 21.68], [5.83, 0.8, 21.72], [2.51, 0.59, 23.82], [2.6, 3.08, 23.56], [3.04, 13.24, 23.65], [4.92, 4.16, 23.8], [6.51, 0.75, 25.92], [7.14, 12.79, 25.68], [6.22, 3.19, 25.68], [1.53, 4.1, 25.68], [5.1, 4.47, 27.42], [1.13, 0.62, 27.86], [2.84, 3.54, 27.7], [3.54, 1.21, 27.41], [7.27, 7.44, 6.68], [7.64, 9.62, 7.73], [5.38, 6.46, 7.69], [2.86, 10.8, 7.19], [3.72, 7.44, 9.21], [8.14, 6.83, 8.95], [3.93, 9.9, 9.21], [6.2, 10.91, 9.32], [2.78, 10.78, 11.24], [4.97, 6.64, 11.31], [7.42, 10.04, 11.29], [7.35, 7.55, 11.3], [6.31, 10.89, 13.32], [3.92, 10.02, 13.37], [8.44, 6.68, 13.37], [3.79, 7.48, 13.41], [7.28, 7.48, 15.4], [7.42, 10.02, 15.44], [4.94, 6.68, 15.44], [2.82, 10.89, 15.49], [3.84, 7.55, 17.48], [8.44, 6.68, 17.52], [3.92, 10.02, 17.52], [6.26, 10.82, 17.56], [2.77, 10.82, 19.56], [4.94, 6.68, 19.6], [7.42, 10.02, 19.6], [7.33, 7.55, 19.64], [6.31, 10.89, 21.63], [3.92, 10.02, 21.68], [8.44, 6.68, 21.68], [3.79, 7.48, 21.72], [7.09, 7.71, 23.54], [6.72, 10.27, 24.13], [4.87, 6.66, 23.81], [9.3, 10.86, 23.54], [3.45, 7.51, 25.71], [8.09, 6.49, 25.44], [2.96, 9.93, 25.72], [5.16, 11.03, 26.01], [8.45, 10.92, 27.42], [4.32, 6.9, 27.94], [6.27, 9.68, 27.7], [6.84, 7.36, 27.42], [5.19, 11.85, 39.32], [7.3, 12.59, 39.4], [7.3, 12.6, 37.04], [5.19, 11.85, 37.1], [5.2, 11.85, 34.75], [7.3, 12.59, 34.75], [7.29, 12.6, 32.46], [5.2, 11.85, 32.42], [5.19, 11.85, 30.21], [7.29, 12.59, 30.16], [3.71, 1.46, 39.32], [5.81, 2.2, 39.4], [5.81, 2.2, 37.04], [3.71, 1.46, 37.1], [3.71, 1.46, 34.75], [5.81, 2.2, 34.75], [5.78, 2.2, 32.45], [3.7, 1.46, 32.41], [3.73, 1.39, 29.98], [5.8, 2.19, 30.14], [9.4, 13.34, 39.32], [1.61, 0.72, 39.4], [1.61, 0.72, 37.04], [9.4, 13.33, 37.1], [9.4, 13.34, 34.75], [1.61, 0.72, 34.75], [1.62, 0.73, 32.45], [9.4, 13.34, 32.43], [9.37, 13.32, 30.22], [1.57, 0.69, 30.1], [5.13, 4.43, 39.32], [7.23, 5.17, 39.4], [7.23, 5.17, 37.04], [5.13, 4.43, 37.1], [5.13, 4.43, 34.75], [7.24, 5.17, 34.75], [7.22, 5.18, 32.45], [5.12, 4.43, 32.4], [5.17, 4.41, 30.06], [7.24, 5.16, 30.14], [0.93, 2.95, 39.32], [3.03, 3.69, 39.4], [3.03, 3.69, 37.04], [0.93, 2.94, 37.1], [0.93, 2.94, 34.75], [3.03, 3.69, 34.75], [3.04, 3.67, 32.44], [0.93, 2.94, 32.4], [0.89, 2.94, 30.21], [2.99, 3.69, 29.99], [6.55, 7.4, 39.32], [8.66, 8.14, 39.4], [8.66, 8.14, 37.04], [6.55, 7.4, 37.1], [6.56, 7.4, 34.75], [8.66, 8.14, 34.75], [8.64, 8.15, 32.45], [6.55, 7.41, 32.41], [6.6, 7.38, 30.01], [8.68, 8.16, 30.17], [2.35, 5.91, 39.32], [4.45, 6.65, 39.4], [4.45, 6.66, 37.04], [2.35, 5.91, 37.1], [2.35, 5.91, 34.75], [4.45, 6.66, 34.75], [4.47, 6.65, 32.42], [2.36, 5.9, 32.4], [2.33, 5.95, 30.19], [4.45, 6.67, 30.12], [7.98, 10.37, 39.32], [3.09, 11.11, 39.4], [3.09, 11.11, 37.04], [7.98, 10.37, 37.1], [7.98, 10.37, 34.75], [3.09, 11.11, 34.75], [3.09, 11.11, 32.47], [7.97, 10.37, 32.42], [8.04, 10.41, 30.13], [3.13, 11.12, 30.2], [3.77, 8.88, 39.32], [5.87, 9.62, 39.4], [5.87, 9.63, 37.04], [3.77, 8.88, 37.1], [3.77, 8.88, 34.75], [5.88, 9.62, 34.75], [5.9, 9.61, 32.46], [3.79, 8.88, 32.41], [3.75, 8.9, 30.21], [5.89, 9.66, 29.96]], "relaxed_positions_A": [[2.33, 0.76, 6.68], [2.69, 2.94, 7.73], [3.34, 13.14, 7.69], [4.9, 4.12, 7.19], [5.76, 0.76, 9.21], [3.2, 0.15, 8.95], [5.97, 3.22, 9.21], [1.25, 4.23, 9.32], [4.82, 4.1, 11.24], [2.93, 13.32, 11.31], [2.47, 3.36, 11.29], [2.4, 0.87, 11.3], [1.37, 4.21, 13.32], [5.96, 3.34, 13.37], [3.49, 0.0, 13.37], [5.83, 0.8, 13.41], [2.34, 0.8, 15.4], [2.47, 3.34, 15.44], [6.98, 0.0, 15.44], [4.86, 4.21, 15.49], [5.88, 0.87, 17.48], [3.49, 0.0, 17.52], [5.96, 3.34, 17.52], [1.32, 4.14, 17.56], [4.81, 4.14, 19.56], [6.98, 0.0, 19.6], [2.47, 3.34, 19.6], [2.39, 0.87, 19.64], [1.37, 4.21, 21.63], [5.96, 3.34, 21.68], [3.49, 0.0, 21.68], [5.83, 0.8, 21.72], [2.51, 0.59, 23.81], [2.59, 3.1, 23.59], [3.04, 13.22, 23.65], [4.93, 4.16, 23.8], [6.51, 0.72, 25.92], [7.13, 12.8, 25.66], [6.21, 3.16, 25.69], [1.51, 4.1, 25.7], [5.12, 4.51, 27.42], [1.14, 0.61, 27.86], [2.88, 3.53, 27.68], [3.56, 1.21, 27.41], [7.27, 7.44, 6.68], [7.64, 9.62, 7.73], [5.38, 6.46, 7.69], [2.86, 10.8, 7.19], [3.72, 7.44, 9.21], [8.14, 6.83, 8.95], [3.93, 9.9, 9.21], [6.2, 10.91, 9.32], [2.78, 10.78, 11.24], [4.97, 6.64, 11.31], [7.42, 10.04, 11.29], [7.35, 7.55, 11.3], [6.31, 10.89, 13.32], [3.92, 10.02, 13.37], [8.44, 6.68, 13.37], [3.79, 7.48, 13.41], [7.28, 7.48, 15.4], [7.42, 10.02, 15.44], [4.94, 6.68, 15.44], [2.82, 10.89, 15.49], [3.84, 7.55, 17.48], [8.44, 6.68, 17.52], [3.92, 10.02, 17.52], [6.26, 10.82, 17.56], [2.77, 10.82, 19.56], [4.94, 6.68, 19.6], [7.42, 10.02, 19.6], [7.33, 7.55, 19.64], [6.31, 10.89, 21.63], [3.92, 10.02, 21.68], [8.44, 6.68, 21.68], [3.79, 7.48, 21.72], [7.1, 7.73, 23.53], [6.69, 10.32, 24.14], [4.89, 6.65, 23.8], [9.3, 10.85, 23.54], [3.47, 7.51, 25.7], [8.12, 6.51, 25.43], [2.96, 9.93, 25.73], [5.15, 11.06, 26.05], [8.45, 10.94, 27.41], [4.29, 6.93, 27.94], [6.29, 9.66, 27.68], [6.86, 7.35, 27.44], [5.18, 11.85, 39.34], [7.29, 12.59, 39.42], [7.29, 12.6, 37.06], [5.18, 11.85, 37.12], [5.18, 11.85, 34.77], [7.29, 12.6, 34.77], [7.28, 12.6, 32.46], [5.19, 11.85, 32.43], [5.18, 11.85, 30.2], [7.29, 12.59, 30.17], [3.7, 1.46, 39.34], [5.8, 2.2, 39.42], [5.8, 2.21, 37.06], [3.7, 1.46, 37.12], [3.7, 1.46, 34.77], [5.8, 2.2, 34.77], [5.77, 2.2, 32.45], [3.69, 1.47, 32.44], [3.7, 1.39, 30.0], [5.8, 2.19, 30.15], [9.39, 13.34, 39.34], [1.6, 0.72, 39.42], [1.6, 0.72, 37.06], [9.39, 13.34, 37.12], [9.39, 13.34, 34.77], [1.6, 0.72, 34.77], [1.61, 0.73, 32.46], [9.39, 13.34, 32.45], [9.37, 13.33, 30.21], [1.56, 0.69, 30.12], [5.12, 4.43, 39.34], [7.22, 5.17, 39.42], [7.22, 5.17, 37.06], [5.12, 4.43, 37.12], [5.12, 4.43, 34.77], [7.22, 5.17, 34.77], [7.21, 5.18, 32.45], [5.11, 4.43, 32.42], [5.15, 4.41, 30.07], [7.23, 5.16, 30.15], [0.92, 2.95, 39.34], [3.02, 3.69, 39.42], [3.02, 3.69, 37.06], [0.92, 2.94, 37.12], [0.92, 2.95, 34.77], [3.02, 3.69, 34.77], [3.03, 3.68, 32.45], [0.92, 2.94, 32.42], [0.88, 2.94, 30.22], [2.98, 3.7, 29.99], [6.54, 7.4, 39.34], [8.65, 8.14, 39.42], [8.65, 8.14, 37.06], [6.54, 7.4, 37.12], [6.54, 7.4, 34.77], [8.65, 8.14, 34.77], [8.63, 8.15, 32.45], [6.55, 7.41, 32.43], [6.59, 7.39, 30.02], [8.68, 8.16, 30.18], [2.34, 5.92, 39.34], [4.44, 6.66, 39.42], [4.44, 6.66, 37.06], [2.34, 5.91, 37.12], [2.34, 5.91, 34.77], [4.44, 6.66, 34.77], [4.46, 6.65, 32.43], [2.35, 5.91, 32.42], [2.33, 5.94, 30.2], [4.44, 6.67, 30.13], [7.97, 10.37, 39.34], [3.08, 11.11, 39.42], [3.08, 11.11, 37.06], [7.96, 10.37, 37.12], [7.97, 10.37, 34.77], [3.08, 11.11, 34.77], [3.09, 11.11, 32.48], [7.96, 10.36, 32.44], [8.03, 10.41, 30.14], [3.12, 11.12, 30.2], [3.76, 8.88, 39.34], [5.86, 9.63, 39.42], [5.86, 9.63, 37.06], [3.76, 8.88, 37.12], [3.76, 8.88, 34.77], [5.86, 9.63, 34.77], [5.88, 9.61, 32.47], [3.78, 8.88, 32.43], [3.75, 8.9, 30.21], [5.88, 9.66, 29.97]], "largest_force_eV_per_A": 0.013}, "notes_on_the_results": {"known_limit": "Against measurements of liquid metals on crystals with a gap, this method's works of separation did worse than predicting no change. They are those of ideal, clean faces, and can be many times the measured ones, above all on diamond, SiC and nitrides. Our DFT code often warns that a k-mesh, which is shifted off Γ, lacks the crystal's symmetry. For 107 bulk crystals with that warning, the HSE06 gaps were within 0.1 eV of VASP's. Its effect on the slabs is untested. ", "warnings": ["The joined cell has rearranged, moving an atom of S in AgInS₂ by 1.4 Å, and another search could end elsewhere."]}, "run_times": ["structure search with the learned potential PET-MAD and D3 (178 atoms): 257 s on 16 vCPUs (AMD EPYC).", "r²SCAN+rVV10 potentials and edges of a bulk crystal in our DFT code (8 atoms): 7 s on 16 vCPUs (AMD EPYC).", "HSE06 band edges of a bulk crystal in our DFT code (8 atoms): 20 s on 16 vCPUs (AMD EPYC).", "r²SCAN+rVV10 relaxation of a slab in our DFT code, 3 runs (88 to 178 atoms): 114 to 1,064 s each on 16 vCPUs (AMD EPYC).", "r²SCAN+rVV10 single point of a slab in our DFT code (178 atoms): 799 s on 60 vCPUs (Intel Xeon).", "r²SCAN+rVV10 single point of a slab in our DFT code, 2 runs (88 to 90 atoms): 130 to 244 s each on 16 vCPUs (AMD EPYC)."]}